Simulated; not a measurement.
{"formula": "RaSn2Cl6", "space_group": "C2/m", "property": "effective masses", "method": {"name": "r²SCAN+rVV10 without spin–orbit coupling or phonons, as the bare bands' conductivity masses, averaged over each edge's carriers at 300 K", "program": "The DFT code and BoltzTraP2 26.3.1", "known_error": "In our tests against HSE06 with spin–orbit coupling, r²SCAN's mean masses were 8% off for the electrons of 12 semiconductors and 13% off for the holes of nine, which were mostly too light."}, "notes": ["The layers lie in the ab plane.", "A carrier's mass is the harmonic mean over directions.", "The distance to the next band is the least at one k-point, among the states within 0.1 eV of the edge.", "Spin–orbit coupling on its heavy atoms can change the masses markedly.", "Coordinates of k are in the reciprocal axes of the conventional cell.", "The remaining notes are on the crystal's structure and ground state.", "Nearly all the compounds of Ra from which the hull is built are copies of like elements' compounds, so a missing competing phase is likelier than usual.", "The gap of a halide in r²SCAN+rVV10 is typically 25 to 35% too narrow, by our tests."], "values": {"electron_mass_mₑ": 0.62, "electron_masses_by_direction_mₑ": {"along b": 0.26, "at 3° from a": 1.0, "at 3° from the normal to the ab plane": 12}, "electron_mass_within_layers_mₑ": 0.42, "electron_density_of_states_mass_mₑ": 1.9, "effective_density_of_conduction_states_at_300_K_per_cm3": 6.5e+19, "conduction_bottom_at": "near k = (0.01, 0.41, 0.49)", "distance_to_the_next_conduction_band_eV": 0.36, "hole_mass_mₑ": 1.8, "hole_masses_by_direction_mₑ": {"along b": 1.1, "at 6° from c": 1.6, "at 6° from the normal to the bc plane": 9.6}, "hole_mass_within_layers_mₑ": 1.7, "hole_density_of_states_mass_mₑ": 3.3, "effective_density_of_valence_states_at_300_K_per_cm3": 1.5e+20, "valence_top_at": "near k = (0.01, 0.41, 0.49)", "distance_to_the_next_valence_band_eV": 0.03}, "structure": {"cell": {"a": 10.871, "b": 5.471, "c": 9.932, "beta": 113.02}, "sites": [["Ra", "2a", 0, 0, 0], ["Sn", "4i", 0.2185, 0, 0.6513], ["Cl", "4i", -0.0058, 0, 0.6717], ["Cl", "4i", 0.298, 0, 0.2981], ["Cl", "4i", 0.3237, 0, 0.939]], "relaxed_in": "r²SCAN+rVV10", "starting_structure": "a guess, made by putting other elements into another crystal's structure, with its cell estimated from like compounds, by learned potentials and a fit to DFT's volumes"}, "ground_state": {"method": "r²SCAN+rVV10", "program": "dft", "energy_above_hull_meV_per_atom": 40, "magnetic_order": "none"}, "run_times": {"this_property": ["r²SCAN+rVV10 single point with band energies, 6 runs (9 atoms, 50 k-points): from 6 s (bands at 57 k-points) to 35 s (bands at 320 k-points) on 16 vCPUs, summing to 2.2 min.", "r²SCAN+rVV10 single point with band energies (9 atoms, 50 k-points, bands at 2 k-points): 34 s on 4 vCPUs (Intel Xeon).", "BoltzTraP2, band interpolation and Boltzmann transport (9 atoms, 4 bands, 759 irreducible k-points): 26 s on 4 vCPUs (Intel Xeon).", "Together these used 40 vCPU-minutes."]}}